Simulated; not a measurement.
{"series": "Thermal ALD on Ru(0001) from RuCp2", "what_changes": "the co-reactant", "about": "These values are gathered from the members' own records, and the series may have further members that aren't given here. A pair of members is compared in the methods that have both. The methods disagree on it if two put it in opposite orders, each by more than any stated margin, and it's otherwise too close to tell if one is within that margin. Signs are counted likewise. A percentage is null where the mean size is within the margin. Agreement between methods doesn't show that they're right.", "quantities": [{"quantity": "the lowest temperature at which the film grows, limited or not, in K", "methods_and_checks": ["Our own mean-field simulations of thermal ALD on one face of the film, every 25 °C from 50 to 650 °C, with rate constants from plane-wave DFT: rev-vdW-DF2's structures and vibrations, and each functional's single points. Doses are 10 Pa of the precursor for 2 s and 100 Pa of each co-reactant for 10 s. optB88-vdW is close kin to rev-vdW-DF2, and RPBE has no dispersion, which can give a molecule a false barrier to landing. The model has only the film's own surface and buries free carbon only where a quantity says so, so it can miss the decomposition that ends a real window. It assumes that by-products never return, so that an uphill cycle can run, that a dose of Si or B limits itself, and that just one layer of a compound film can react in a cycle, and mixes freely. It also assumes that H and a co-reactant's own species don't crowd the precursor's, though in DFT's layers they do. Many windows rest on that, so a note gives rev-vdW-DF2's value with shared crowding where it differs. Each cycle has its own list of steps, whose choice can change a carbon-bearing precursor's growth hundreds of times, and decide whether there is any. A full layer can jam, since a step's products need their whole size in it, which can give a false lack of growth. Growth counts as the film's where it's near its composition, the precursor doesn't go on depositing with its residues, and no one foreign solid stays favoured, with over one atom a nm² of its foreign elements on the face, through all the doses (in unlimited growth, the precursor's) of the last cycle, or of most of the last ones where they swing. One usually is after some dose, so a real film may be impure. Growth doesn't count as self-limited where a longer dose of the precursor, or of a co-reactant with Al or Zn, was found to raise the deposit steeply, to several layers. All four functionals put every checked deposition from a halide, a carbonyl or RuO4 too far uphill, by about half of its enthalpy's mean size, so a lack of growth, or etching, may be false even where they agree. This model missed our pass mark against published processes (70% of each outcome right, and temperatures within 50 K, better than guessing their median and 75% in order). So did an earlier version, whose cases guided its changes. It ran at its own doses, on flat faces, and is fitted to no case, but wasn't built blind to any. Growth counted, self-limited or not, at any temperature that the paper tried, unless one foreign solid stayed favoured. The figures are rev-vdW-DF2's. Its new cases are too few for a pass. Of 6 processes that grew the metal, it grew it in 3, but all of those are just old cases with one more dose. In 6 that grew an oxide or a nitride, it grew no metal, but nothing else either. For 7 precursors, its temperatures of decomposition were a mean 219 K from the published ones (42% of the absolute temperature; +162 K with its sign), or 120 K (23%; +40 K) if their carbon can become graphite, against 85 K for guessing their median. Many of the published ones are only upper bounds, and one is disputed. On the old cases, which are no test of the changes, it grew the metal in 19 of the 24 that did (RPBE in 4, and rev-vdW-DF2 in 2 if every adsorbate crowds every other), and wrongly in 3 of the 11 that didn't. It was off by 78 K (16%; +58 K) in 18 lowest reported temperatures of growth, against 47 K for guessing, and by 267 K (50%; +255 K) in 8 of decomposition, or 126 K (24%; +37 K) with graphite, against 86 K. Temperatures outside 50 to 650 °C count as those ends, and without graphite 9 of the 15 precursors didn't decompose below 650 °C. Most of the processes that grew the metal burn the ligands of Ru, Rh or Ir, and none confirms the model's growth from a chloride, or of a silicide or an aluminide. The model also missed our pass mark on published processes for Co, Cu, Ni, Pt, W and four nitrides, with no silicide or aluminide among them. They were listed beforehand, but the model was then changed after runs on closely related cycles, and a few weren't calculated. In rev-vdW-DF2 it grew the metal in 13 of 15 that did (7 if every adsorbate crowds every other, and 4 in RPBE), though two of those were only a Cu precursor's own decomposition. The count stayed at 13 until more of nitrogen's steps were added, which made it 14, but that came after these results had been seen, so the gain is no test. It grew the metal in just 2 of 12 more that had been set aside as poorer tests. It grew a conducting nitride in 2 of 10 that did, and only from 450 °C. Of 28 that gave an oxide, another nitride or nothing, it wrongly grew the conductor in 11 (4 with that crowding), and nothing in 14. With O₂ or O₃ as the only co-reactant, all 12 processes of Co, Cu, Ni and W really gave oxides, but it gave the metal in 7. It was off by a mean 122 K (23% of the absolute temperature; +89 K with its sign) in 11 lowest reported temperatures of growth, most of all on the nitrides, against 79 K for guessing their median. In 11 temperatures of decomposition, many only bounds and none on Cu or Ni, it was off by 264 K (51%; +264 K), or 135 K (26%; +84 K) with graphite, against 66 K. Those figures count as 650 °C the 2 that didn't grow below that, and the 7 that didn't decompose (1 with graphite)."], "members": [{"member": "(CH3)2NNH2", "note": "None up to 923 K in rev-vdW-DF2, r²SCAN+rVV10, optB88-vdW and RPBE. With shared crowding, 823 K. The cycles already deposit from 723 K in rev-vdW-DF2 (solid C), 773 K in r²SCAN+rVV10 (solid C) and 723 K in optB88-vdW (solid C), and only the favouring of that solid keeps this from counting. How much of it would form wasn't calculated. The precursor's carbon has no sink in the model's main runs, so any that stays shuts the face, and limits the growth by assumption. A lack of deposition by the precursor alone, or a window's upper end, is therefore no sign that it's stable. In the other limit, if its carbon can also become graphite with no barrier, which may be too easy, the precursor alone first goes on depositing at 375 °C in rev-vdW-DF2. Only bare C atoms and chains become graphite, so any other fragments can jam the face, and delay that by over 100 K."}, {"member": "(CH3)3CNH2", "note": "None up to 923 K in rev-vdW-DF2, r²SCAN+rVV10, optB88-vdW and RPBE. The precursor's carbon has no sink in the model's main runs, so any that stays shuts the face, and limits the growth by assumption. A lack of deposition by the precursor alone, or a window's upper end, is therefore no sign that it's stable. In the other limit, if its carbon can also become graphite with no barrier, which may be too easy, the precursor alone first goes on depositing at 375 °C in rev-vdW-DF2. Only bare C atoms and chains become graphite, so any other fragments can jam the face, and delay that by over 100 K."}, {"member": "CH3CH(CH3)OH", "note": "None up to 923 K in rev-vdW-DF2, r²SCAN+rVV10, optB88-vdW and RPBE. The precursor's carbon has no sink in the model's main runs, so any that stays shuts the face, and limits the growth by assumption. A lack of deposition by the precursor alone, or a window's upper end, is therefore no sign that it's stable. In the other limit, if its carbon can also become graphite with no barrier, which may be too easy, the precursor alone first goes on depositing at 375 °C in rev-vdW-DF2. Only bare C atoms and chains become graphite, so any other fragments can jam the face, and delay that by over 100 K."}, {"member": "CH3CH2I and then H2", "note": "None up to 923 K in rev-vdW-DF2, r²SCAN+rVV10, optB88-vdW and RPBE. The cycles already deposit from 698 K in rev-vdW-DF2 (solid C), 648 K in r²SCAN+rVV10 (solid C) and 673 K in optB88-vdW (solid C), and only the favouring of that solid keeps this from counting. How much of it would form wasn't calculated. The precursor's carbon has no sink in the model's main runs, so any that stays shuts the face, and limits the growth by assumption. A lack of deposition by the precursor alone, or a window's upper end, is therefore no sign that it's stable. In the other limit, if its carbon can also become graphite with no barrier, which may be too easy, the precursor alone first goes on depositing at 375 °C in rev-vdW-DF2. Only bare C atoms and chains become graphite, so any other fragments can jam the face, and delay that by over 100 K. At 350 °C in rev-vdW-DF2; 350 °C in r²SCAN+rVV10; 350 to 375 °C in optB88-vdW the cycles don't settle, but swing, and their mean is given. Such swings need the model's uniform layer, and may not be real."}, {"member": "CH3CH2OH", "note": "None up to 923 K in rev-vdW-DF2, r²SCAN+rVV10, optB88-vdW and RPBE. The precursor's carbon has no sink in the model's main runs, so any that stays shuts the face, and limits the growth by assumption. A lack of deposition by the precursor alone, or a window's upper end, is therefore no sign that it's stable. In the other limit, if its carbon can also become graphite with no barrier, which may be too easy, the precursor alone first goes on depositing at 375 °C in rev-vdW-DF2. Only bare C atoms and chains become graphite, so any other fragments can jam the face, and delay that by over 100 K."}, {"member": "CH3OH", "note": "None up to 923 K in rev-vdW-DF2, r²SCAN+rVV10, optB88-vdW and RPBE. The precursor's carbon has no sink in the model's main runs, so any that stays shuts the face, and limits the growth by assumption. A lack of deposition by the precursor alone, or a window's upper end, is therefore no sign that it's stable. In the other limit, if its carbon can also become graphite with no barrier, which may be too easy, the precursor alone first goes on depositing at 375 °C in rev-vdW-DF2. Only bare C atoms and chains become graphite, so any other fragments can jam the face, and delay that by over 100 K."}, {"member": "H2", "note": "None up to 923 K in rev-vdW-DF2, r²SCAN+rVV10, optB88-vdW and RPBE. The cycles already deposit from 698 K in rev-vdW-DF2 (solid C), 648 K in r²SCAN+rVV10 (solid C) and 673 K in optB88-vdW (solid C), and only the favouring of that solid keeps this from counting. How much of it would form wasn't calculated. The precursor's carbon has no sink in the model's main runs, so any that stays shuts the face, and limits the growth by assumption. A lack of deposition by the precursor alone, or a window's upper end, is therefore no sign that it's stable. In the other limit, if its carbon can also become graphite with no barrier, which may be too easy, the precursor alone first goes on depositing at 375 °C in rev-vdW-DF2. Only bare C atoms and chains become graphite, so any other fragments can jam the face, and delay that by over 100 K. At 350 °C in rev-vdW-DF2; 350 to 375 °C in optB88-vdW the cycles don't settle, but swing, and their mean is given. Such swings need the model's uniform layer, and may not be real."}, {"member": "H2O", "note": "None up to 923 K in RPBE. With shared crowding, none. The cycles already deposit from 598 K in optB88-vdW (solid C), and only the favouring of that solid keeps this from counting. How much of it would form wasn't calculated. At 350 °C, in most or all of the last cycles, rev-vdW-DF2 favours solid C after RuCp2, by 0.84 eV an atom. The model keeps such atoms on top, for another dose to remove, so a real film may be less pure, or that solid. The precursor's carbon has no sink in the model's main runs, so any that stays shuts the face, and limits the growth by assumption. A lack of deposition by the precursor alone, or a window's upper end, is therefore no sign that it's stable. In the other limit, if its carbon can also become graphite with no barrier, which may be too easy, the precursor alone first goes on depositing at 375 °C in rev-vdW-DF2. Only bare C atoms and chains become graphite, so any other fragments can jam the face, and delay that by over 100 K. A functional was run so long at one temperature at most, so growth may start late at others too. At 350 °C in rev-vdW-DF2; 350 °C in optB88-vdW the cycles don't settle, but swing, and their mean is given. Such swings need the model's uniform layer, and may not be real.", "r²SCAN+rVV10": 648.0}, {"member": "HCHO", "note": "None up to 923 K in rev-vdW-DF2, r²SCAN+rVV10, optB88-vdW and RPBE. The cycles already deposit from 773 K in rev-vdW-DF2 (solid C), 823 K in r²SCAN+rVV10 (solid C) and 773 K in optB88-vdW (solid C), and only the favouring of that solid keeps this from counting. How much of it would form wasn't calculated. The precursor's carbon has no sink in the model's main runs, so any that stays shuts the face, and limits the growth by assumption. A lack of deposition by the precursor alone, or a window's upper end, is therefore no sign that it's stable. In the other limit, if its carbon can also become graphite with no barrier, which may be too easy, the precursor alone first goes on depositing at 375 °C in rev-vdW-DF2. Only bare C atoms and chains become graphite, so any other fragments can jam the face, and delay that by over 100 K."}, {"member": "HCOOH", "note": "None up to 923 K in RPBE. With shared crowding, 773 K. How much of it would form wasn't calculated. At 400 °C, in most or all of the last cycles, rev-vdW-DF2 favours solid C after RuCp2, by 0.91 eV an atom. The model keeps such atoms on top, for another dose to remove, so a real film may be less pure, or that solid. The precursor's carbon has no sink in the model's main runs, so any that stays shuts the face, and limits the growth by assumption. A lack of deposition by the precursor alone, or a window's upper end, is therefore no sign that it's stable. In the other limit, if its carbon can also become graphite with no barrier, which may be too easy, the precursor alone first goes on depositing at 375 °C in rev-vdW-DF2. Only bare C atoms and chains become graphite, so any other fragments can jam the face, and delay that by over 100 K. At 400 °C in rev-vdW-DF2; 375 to 425 °C in optB88-vdW the cycles don't settle, but swing, and their mean is given. Such swings need the model's uniform layer, and may not be real.", "rev-vdW-DF2": 673.0, "r²SCAN+rVV10": 723.0, "optB88-vdW": 698.0}, {"member": "HI and then H2", "note": "None up to 923 K in rev-vdW-DF2, r²SCAN+rVV10, optB88-vdW and RPBE. How much of it would form wasn't calculated. The precursor's carbon has no sink in the model's main runs, so any that stays shuts the face, and limits the growth by assumption. A lack of deposition by the precursor alone, or a window's upper end, is therefore no sign that it's stable. In the other limit, if its carbon can also become graphite with no barrier, which may be too easy, the precursor alone first goes on depositing at 375 °C in rev-vdW-DF2. Only bare C atoms and chains become graphite, so any other fragments can jam the face, and delay that by over 100 K. At 350 °C in rev-vdW-DF2; 325 to 350 °C in r²SCAN+rVV10; 350 to 375 °C in optB88-vdW the cycles don't settle, but swing, and their mean is given. Such swings need the model's uniform layer, and may not be real."}, {"member": "N2H4", "note": "None up to 923 K in RPBE. With shared crowding, 823 K. How much of it would form wasn't calculated. The precursor's carbon has no sink in the model's main runs, so any that stays shuts the face, and limits the growth by assumption. A lack of deposition by the precursor alone, or a window's upper end, is therefore no sign that it's stable. In the other limit, if its carbon can also become graphite with no barrier, which may be too easy, the precursor alone first goes on depositing at 375 °C in rev-vdW-DF2. Only bare C atoms and chains become graphite, so any other fragments can jam the face, and delay that by over 100 K. At 375 to 400 and 450 °C in rev-vdW-DF2; 500 °C in r²SCAN+rVV10; 350 to 400 °C in optB88-vdW the cycles don't settle, but swing, and their mean is given. Such swings need the model's uniform layer, and may not be real.", "rev-vdW-DF2": 723.0, "r²SCAN+rVV10": 773.0, "optB88-vdW": 673.0}, {"member": "N2O", "note": "None up to 923 K in RPBE. With shared crowding, none. The cycles already deposit from 573 K in rev-vdW-DF2 (solid C), 598 K in r²SCAN+rVV10 (solid C) and 598 K in optB88-vdW (solid C), and only the favouring of that solid keeps this from counting. How much of it would form wasn't calculated. At 375 °C rev-vdW-DF2 favours solid C after RuCp2, by 0.77 eV an atom; and RuO2 after N2O, by 0.05 eV an atom. The model keeps such atoms on top, for another dose to remove, so a real film may be less pure, or that solid. The precursor's carbon has no sink in the model's main runs, so any that stays shuts the face, and limits the growth by assumption. A lack of deposition by the precursor alone, or a window's upper end, is therefore no sign that it's stable. In the other limit, if its carbon can also become graphite with no barrier, which may be too easy, the precursor alone first goes on depositing at 375 °C in rev-vdW-DF2. Only bare C atoms and chains become graphite, so any other fragments can jam the face, and delay that by over 100 K. At 275 to 325 °C in rev-vdW-DF2; 300 to 350 °C in r²SCAN+rVV10; 300 to 325 °C in optB88-vdW the cycles don't settle, but swing, and their mean is given. Such swings need the model's uniform layer, and may not be real.", "rev-vdW-DF2": 598.0, "r²SCAN+rVV10": 648.0}, {"member": "NH3", "note": "None up to 923 K in RPBE. With shared crowding, none. The cycles already deposit from 723 K in rev-vdW-DF2 (solid C), 773 K in r²SCAN+rVV10 (solid C) and 723 K in optB88-vdW (solid C), and only the favouring of that solid keeps this from counting. How much of it would form wasn't calculated. The precursor's carbon has no sink in the model's main runs, so any that stays shuts the face, and limits the growth by assumption. A lack of deposition by the precursor alone, or a window's upper end, is therefore no sign that it's stable. In the other limit, if its carbon can also become graphite with no barrier, which may be too easy, the precursor alone first goes on depositing at 375 °C in rev-vdW-DF2. Only bare C atoms and chains become graphite, so any other fragments can jam the face, and delay that by over 100 K. At 400 and 500 °C in rev-vdW-DF2; 550 °C in r²SCAN+rVV10; 400 and 475 °C in optB88-vdW the cycles don't settle, but swing, and their mean is given. Such swings need the model's uniform layer, and may not be real.", "rev-vdW-DF2": 773.0, "r²SCAN+rVV10": 823.0, "optB88-vdW": 748.0}, {"member": "NH3 and then H2", "note": "None up to 923 K in RPBE. With shared crowding, none. How much of it would form wasn't calculated. At 400 °C, in most or all of the last cycles, rev-vdW-DF2 favours solid C after RuCp2, by 0.98 eV an atom; and C after NH3, by 0.42 eV an atom. The model keeps such atoms on top, for another dose to remove, so a real film may be less pure, or that solid. The precursor's carbon has no sink in the model's main runs, so any that stays shuts the face, and limits the growth by assumption. A lack of deposition by the precursor alone, or a window's upper end, is therefore no sign that it's stable. In the other limit, if its carbon can also become graphite with no barrier, which may be too easy, the precursor alone first goes on depositing at 375 °C in rev-vdW-DF2. Only bare C atoms and chains become graphite, so any other fragments can jam the face, and delay that by over 100 K. At 350 to 400 °C in rev-vdW-DF2; 325 to 350 °C in r²SCAN+rVV10; 350 to 425 °C in optB88-vdW the cycles don't settle, but swing, and their mean is given. Such swings need the model's uniform layer, and may not be real.", "rev-vdW-DF2": 673.0, "r²SCAN+rVV10": 823.0, "optB88-vdW": 698.0}, {"member": "O2", "note": "None up to 923 K in RPBE. With shared crowding, none. The cycles already deposit from 548 K in rev-vdW-DF2 (solid RuO2), 548 K in r²SCAN+rVV10 (solid RuO2) and 498 K in optB88-vdW (solid RuO2), and only the favouring of that solid keeps this from counting. How much of it would form wasn't calculated. At 375 °C rev-vdW-DF2 favours solid C after RuCp2, by 0.77 eV an atom; and RuO2 after O2, by 0.61 eV an atom. The model keeps such atoms on top, for another dose to remove, so a real film may be less pure, or that solid. The precursor's carbon has no sink in the model's main runs, so any that stays shuts the face, and limits the growth by assumption. A lack of deposition by the precursor alone, or a window's upper end, is therefore no sign that it's stable. In the other limit, if its carbon can also become graphite with no barrier, which may be too easy, the precursor alone first goes on depositing at 375 °C in rev-vdW-DF2. Only bare C atoms and chains become graphite, so any other fragments can jam the face, and delay that by over 100 K. RuO2 leaves as fast as its vapour pressure in the model allows at 500 °C in RPBE. That rate is an upper bound, and the pressure can be several powers of ten off, so any etching, onset or end of growth there is unsure. At 225 °C in optB88-vdW the cycles don't settle, but swing, and their mean is given. Such swings need the model's uniform layer, and may not be real. Up to 400 °C the film is etched as RuO4 in only some functionals (350 to 400 °C in RPBE), so that may be their error.", "rev-vdW-DF2": 598.0, "optB88-vdW": 648.0}, {"member": "O2 and then CH3OH", "note": "None up to 923 K in RPBE. With shared crowding, none. The cycles already deposit from 498 K in optB88-vdW (solid C), and only the favouring of that solid keeps this from counting. How much of it would form wasn't calculated. At 325 °C rev-vdW-DF2 favours solid C after RuCp2, by 0.85 eV an atom; and RuO2 after O2, by 0.66 eV an atom; and C after CH3OH, by 0.33 eV an atom. The model keeps such atoms on top, for another dose to remove, so a real film may be less pure, or that solid. The precursor's carbon has no sink in the model's main runs, so any that stays shuts the face, and limits the growth by assumption. A lack of deposition by the precursor alone, or a window's upper end, is therefore no sign that it's stable. In the other limit, if its carbon can also become graphite with no barrier, which may be too easy, the precursor alone first goes on depositing at 375 °C in rev-vdW-DF2. Only bare C atoms and chains become graphite, so any other fragments can jam the face, and delay that by over 100 K. RuO2 leaves as fast as its vapour pressure in the model allows at 500 °C in RPBE. That rate is an upper bound, and the pressure can be several powers of ten off, so any etching, onset or end of growth there is unsure. At 225 °C in optB88-vdW the cycles don't settle, but swing, and their mean is given. Such swings need the model's uniform layer, and may not be real. Up to 400 °C the film is etched as RuO4 in only some functionals (325 to 400 °C in RPBE), so that may be their error.", "rev-vdW-DF2": 498.0, "r²SCAN+rVV10": 523.0, "optB88-vdW": 523.0}, {"member": "O2 and then H2", "note": "None up to 923 K in RPBE. With shared crowding, 823 K. At 325 °C rev-vdW-DF2 favours solid C after RuCp2, by 0.77 eV an atom; and RuO2 after O2, by 0.66 eV an atom. The model keeps such atoms on top, for another dose to remove, so a real film may be less pure, or that solid. The precursor's carbon has no sink in the model's main runs, so any that stays shuts the face, and limits the growth by assumption. A lack of deposition by the precursor alone, or a window's upper end, is therefore no sign that it's stable. In the other limit, if its carbon can also become graphite with no barrier, which may be too easy, the precursor alone first goes on depositing at 375 °C in rev-vdW-DF2. Only bare C atoms and chains become graphite, so any other fragments can jam the face, and delay that by over 100 K. RuO2 leaves as fast as its vapour pressure in the model allows at 500 °C in RPBE. That rate is an upper bound, and the pressure can be several powers of ten off, so any etching, onset or end of growth there is unsure. Up to 400 °C the film is etched as RuO4 in only some functionals (350 to 400 °C in RPBE), so that may be their error.", "rev-vdW-DF2": 498.0, "r²SCAN+rVV10": 523.0, "optB88-vdW": 523.0}, {"member": "O2 and then NH3", "note": "None up to 923 K in RPBE. With shared crowding, 748 K. The cycles already deposit from 548 K in r²SCAN+rVV10 (solid RuO2) and 498 K in optB88-vdW (solid RuO2), and only the favouring of that solid keeps this from counting. How much of it would form wasn't calculated. At 350 °C rev-vdW-DF2 favours solid C after RuCp2, by 0.75 eV an atom; and RuO2 after O2, by 0.64 eV an atom; and RuO2 after NH3, by 0.34 eV an atom. The model keeps such atoms on top, for another dose to remove, so a real film may be less pure, or that solid. The precursor's carbon has no sink in the model's main runs, so any that stays shuts the face, and limits the growth by assumption. A lack of deposition by the precursor alone, or a window's upper end, is therefore no sign that it's stable. In the other limit, if its carbon can also become graphite with no barrier, which may be too easy, the precursor alone first goes on depositing at 375 °C in rev-vdW-DF2. Only bare C atoms and chains become graphite, so any other fragments can jam the face, and delay that by over 100 K. RuO2 leaves as fast as its vapour pressure in the model allows at 500 °C in RPBE. That rate is an upper bound, and the pressure can be several powers of ten off, so any etching, onset or end of growth there is unsure. Such swings need the model's uniform layer, and may not be real. Up to 400 °C the film is etched as RuO4 in only some functionals (350 to 400 °C in RPBE), so that may be their error.", "optB88-vdW": 648.0}, {"member": "O3", "note": "None up to 923 K in RPBE. With shared crowding, none. The cycles already deposit from 548 K in rev-vdW-DF2 (solid RuO2), 548 K in r²SCAN+rVV10 (solid RuO2) and 498 K in optB88-vdW (solid RuO2), and only the favouring of that solid keeps this from counting. How much of it would form wasn't calculated. At 375 °C rev-vdW-DF2 favours solid C after RuCp2, by 0.77 eV an atom; and RuO2 after O3, by 0.75 eV an atom. The model keeps such atoms on top, for another dose to remove, so a real film may be less pure, or that solid. The precursor's carbon has no sink in the model's main runs, so any that stays shuts the face, and limits the growth by assumption. A lack of deposition by the precursor alone, or a window's upper end, is therefore no sign that it's stable. In the other limit, if its carbon can also become graphite with no barrier, which may be too easy, the precursor alone first goes on depositing at 375 °C in rev-vdW-DF2. Only bare C atoms and chains become graphite, so any other fragments can jam the face, and delay that by over 100 K. At 225 °C in optB88-vdW the cycles don't settle, but swing, and their mean is given. Such swings need the model's uniform layer, and may not be real. Up to 400 °C the film is etched as RuO4 in only some functionals (350 to 400 °C in RPBE), so that may be their error.", "rev-vdW-DF2": 598.0, "optB88-vdW": 648.0}, {"member": "O3 and then H2", "note": "None up to 923 K in RPBE. With shared crowding, 848 K. At 325 °C rev-vdW-DF2 favours solid C after RuCp2, by 0.77 eV an atom; and RuO2 after O3, by 0.78 eV an atom. The model keeps such atoms on top, for another dose to remove, so a real film may be less pure, or that solid. The precursor's carbon has no sink in the model's main runs, so any that stays shuts the face, and limits the growth by assumption. A lack of deposition by the precursor alone, or a window's upper end, is therefore no sign that it's stable. In the other limit, if its carbon can also become graphite with no barrier, which may be too easy, the precursor alone first goes on depositing at 375 °C in rev-vdW-DF2. Only bare C atoms and chains become graphite, so any other fragments can jam the face, and delay that by over 100 K. Up to 400 °C the film is etched as RuO4 in only some functionals (350 to 400 °C in RPBE), so that may be their error.", "rev-vdW-DF2": 498.0, "r²SCAN+rVV10": 523.0, "optB88-vdW": 523.0}, {"member": "chd", "note": "None up to 923 K in rev-vdW-DF2, r²SCAN+rVV10, optB88-vdW and RPBE. In rev-vdW-DF2, r²SCAN+rVV10 and optB88-vdW it may lie at a temperature above 673 K whose equations couldn't be integrated. The precursor's carbon has no sink in the model's main runs, so any that stays shuts the face, and limits the growth by assumption. A lack of deposition by the precursor alone, or a window's upper end, is therefore no sign that it's stable. In the other limit, if its carbon can also become graphite with no barrier, which may be too easy, the precursor alone first goes on depositing at 375 °C in rev-vdW-DF2. Only bare C atoms and chains become graphite, so any other fragments can jam the face, and delay that by over 100 K."}]}, {"quantity": "the width of the film's window of self-limited growth up to 400 °C, in K (25 for each temperature in it)", "methods_and_checks": ["Our own mean-field simulations of thermal ALD on one face of the film, every 25 °C from 50 to 650 °C, with rate constants from plane-wave DFT: rev-vdW-DF2's structures and vibrations, and each functional's single points. Doses are 10 Pa of the precursor for 2 s and 100 Pa of each co-reactant for 10 s. optB88-vdW is close kin to rev-vdW-DF2, and RPBE has no dispersion, which can give a molecule a false barrier to landing. The model has only the film's own surface and buries free carbon only where a quantity says so, so it can miss the decomposition that ends a real window. It assumes that by-products never return, so that an uphill cycle can run, that a dose of Si or B limits itself, and that just one layer of a compound film can react in a cycle, and mixes freely. It also assumes that H and a co-reactant's own species don't crowd the precursor's, though in DFT's layers they do. Many windows rest on that, so a note gives rev-vdW-DF2's value with shared crowding where it differs. Each cycle has its own list of steps, whose choice can change a carbon-bearing precursor's growth hundreds of times, and decide whether there is any. A full layer can jam, since a step's products need their whole size in it, which can give a false lack of growth. Growth counts as the film's where it's near its composition, the precursor doesn't go on depositing with its residues, and no one foreign solid stays favoured, with over one atom a nm² of its foreign elements on the face, through all the doses (in unlimited growth, the precursor's) of the last cycle, or of most of the last ones where they swing. One usually is after some dose, so a real film may be impure. Growth doesn't count as self-limited where a longer dose of the precursor, or of a co-reactant with Al or Zn, was found to raise the deposit steeply, to several layers. All four functionals put every checked deposition from a halide, a carbonyl or RuO4 too far uphill, by about half of its enthalpy's mean size, so a lack of growth, or etching, may be false even where they agree. This model missed our pass mark against published processes (70% of each outcome right, and temperatures within 50 K, better than guessing their median and 75% in order). So did an earlier version, whose cases guided its changes. It ran at its own doses, on flat faces, and is fitted to no case, but wasn't built blind to any. Growth counted, self-limited or not, at any temperature that the paper tried, unless one foreign solid stayed favoured. The figures are rev-vdW-DF2's. Its new cases are too few for a pass. Of 6 processes that grew the metal, it grew it in 3, but all of those are just old cases with one more dose. In 6 that grew an oxide or a nitride, it grew no metal, but nothing else either. For 7 precursors, its temperatures of decomposition were a mean 219 K from the published ones (42% of the absolute temperature; +162 K with its sign), or 120 K (23%; +40 K) if their carbon can become graphite, against 85 K for guessing their median. Many of the published ones are only upper bounds, and one is disputed. On the old cases, which are no test of the changes, it grew the metal in 19 of the 24 that did (RPBE in 4, and rev-vdW-DF2 in 2 if every adsorbate crowds every other), and wrongly in 3 of the 11 that didn't. It was off by 78 K (16%; +58 K) in 18 lowest reported temperatures of growth, against 47 K for guessing, and by 267 K (50%; +255 K) in 8 of decomposition, or 126 K (24%; +37 K) with graphite, against 86 K. Temperatures outside 50 to 650 °C count as those ends, and without graphite 9 of the 15 precursors didn't decompose below 650 °C. Most of the processes that grew the metal burn the ligands of Ru, Rh or Ir, and none confirms the model's growth from a chloride, or of a silicide or an aluminide. The model also missed our pass mark on published processes for Co, Cu, Ni, Pt, W and four nitrides, with no silicide or aluminide among them. They were listed beforehand, but the model was then changed after runs on closely related cycles, and a few weren't calculated. In rev-vdW-DF2 it grew the metal in 13 of 15 that did (7 if every adsorbate crowds every other, and 4 in RPBE), though two of those were only a Cu precursor's own decomposition. The count stayed at 13 until more of nitrogen's steps were added, which made it 14, but that came after these results had been seen, so the gain is no test. It grew the metal in just 2 of 12 more that had been set aside as poorer tests. It grew a conducting nitride in 2 of 10 that did, and only from 450 °C. Of 28 that gave an oxide, another nitride or nothing, it wrongly grew the conductor in 11 (4 with that crowding), and nothing in 14. With O₂ or O₃ as the only co-reactant, all 12 processes of Co, Cu, Ni and W really gave oxides, but it gave the metal in 7. It was off by a mean 122 K (23% of the absolute temperature; +89 K with its sign) in 11 lowest reported temperatures of growth, most of all on the nitrides, against 79 K for guessing their median. In 11 temperatures of decomposition, many only bounds and none on Cu or Ni, it was off by 264 K (51%; +264 K), or 135 K (26%; +84 K) with graphite, against 66 K. Those figures count as 650 °C the 2 that didn't grow below that, and the 7 that didn't decompose (1 with graphite)."], "members": [{"member": "(CH3)2NNH2", "note": "The precursor's carbon has no sink in the model's main runs, so any that stays shuts the face, and limits the growth by assumption. A lack of deposition by the precursor alone, or a window's upper end, is therefore no sign that it's stable. In the other limit, if its carbon can also become graphite with no barrier, which may be too easy, the precursor alone first goes on depositing at 375 °C in rev-vdW-DF2. Only bare C atoms and chains become graphite, so any other fragments can jam the face, and delay that by over 100 K.", "rev-vdW-DF2": 0.0, "r²SCAN+rVV10": 0.0, "optB88-vdW": 0.0, "RPBE": 0.0}, {"member": "(CH3)3CNH2", "note": "The precursor's carbon has no sink in the model's main runs, so any that stays shuts the face, and limits the growth by assumption. A lack of deposition by the precursor alone, or a window's upper end, is therefore no sign that it's stable. In the other limit, if its carbon can also become graphite with no barrier, which may be too easy, the precursor alone first goes on depositing at 375 °C in rev-vdW-DF2. Only bare C atoms and chains become graphite, so any other fragments can jam the face, and delay that by over 100 K.", "rev-vdW-DF2": 0.0, "r²SCAN+rVV10": 0.0, "optB88-vdW": 0.0, "RPBE": 0.0}, {"member": "CH3CH(CH3)OH", "note": "The precursor's carbon has no sink in the model's main runs, so any that stays shuts the face, and limits the growth by assumption. A lack of deposition by the precursor alone, or a window's upper end, is therefore no sign that it's stable. In the other limit, if its carbon can also become graphite with no barrier, which may be too easy, the precursor alone first goes on depositing at 375 °C in rev-vdW-DF2. Only bare C atoms and chains become graphite, so any other fragments can jam the face, and delay that by over 100 K.", "rev-vdW-DF2": 0.0, "r²SCAN+rVV10": 0.0, "optB88-vdW": 0.0, "RPBE": 0.0}, {"member": "CH3CH2I and then H2", "note": "The precursor's carbon has no sink in the model's main runs, so any that stays shuts the face, and limits the growth by assumption. A lack of deposition by the precursor alone, or a window's upper end, is therefore no sign that it's stable. In the other limit, if its carbon can also become graphite with no barrier, which may be too easy, the precursor alone first goes on depositing at 375 °C in rev-vdW-DF2. Only bare C atoms and chains become graphite, so any other fragments can jam the face, and delay that by over 100 K. At 350 °C in rev-vdW-DF2; 350 °C in r²SCAN+rVV10; 350 to 375 °C in optB88-vdW the cycles don't settle, but swing, and their mean is given. Such swings need the model's uniform layer, and may not be real.", "rev-vdW-DF2": 0.0, "r²SCAN+rVV10": 0.0, "optB88-vdW": 0.0, "RPBE": 0.0}, {"member": "CH3CH2OH", "note": "The precursor's carbon has no sink in the model's main runs, so any that stays shuts the face, and limits the growth by assumption. A lack of deposition by the precursor alone, or a window's upper end, is therefore no sign that it's stable. In the other limit, if its carbon can also become graphite with no barrier, which may be too easy, the precursor alone first goes on depositing at 375 °C in rev-vdW-DF2. Only bare C atoms and chains become graphite, so any other fragments can jam the face, and delay that by over 100 K.", "rev-vdW-DF2": 0.0, "r²SCAN+rVV10": 0.0, "optB88-vdW": 0.0, "RPBE": 0.0}, {"member": "CH3OH", "note": "The precursor's carbon has no sink in the model's main runs, so any that stays shuts the face, and limits the growth by assumption. A lack of deposition by the precursor alone, or a window's upper end, is therefore no sign that it's stable. In the other limit, if its carbon can also become graphite with no barrier, which may be too easy, the precursor alone first goes on depositing at 375 °C in rev-vdW-DF2. Only bare C atoms and chains become graphite, so any other fragments can jam the face, and delay that by over 100 K.", "rev-vdW-DF2": 0.0, "r²SCAN+rVV10": 0.0, "optB88-vdW": 0.0, "RPBE": 0.0}, {"member": "H2", "note": "The precursor's carbon has no sink in the model's main runs, so any that stays shuts the face, and limits the growth by assumption. A lack of deposition by the precursor alone, or a window's upper end, is therefore no sign that it's stable. In the other limit, if its carbon can also become graphite with no barrier, which may be too easy, the precursor alone first goes on depositing at 375 °C in rev-vdW-DF2. Only bare C atoms and chains become graphite, so any other fragments can jam the face, and delay that by over 100 K. At 350 °C in rev-vdW-DF2; 350 to 375 °C in optB88-vdW the cycles don't settle, but swing, and their mean is given. Such swings need the model's uniform layer, and may not be real.", "rev-vdW-DF2": 0.0, "r²SCAN+rVV10": 0.0, "optB88-vdW": 0.0, "RPBE": 0.0}, {"member": "H2O", "note": "With shared crowding, 0 K. At 350 °C, in most or all of the last cycles, rev-vdW-DF2 favours solid C after RuCp2, by 0.84 eV an atom. The model keeps such atoms on top, for another dose to remove, so a real film may be less pure, or that solid. The precursor's carbon has no sink in the model's main runs, so any that stays shuts the face, and limits the growth by assumption. A lack of deposition by the precursor alone, or a window's upper end, is therefore no sign that it's stable. In the other limit, if its carbon can also become graphite with no barrier, which may be too easy, the precursor alone first goes on depositing at 375 °C in rev-vdW-DF2. Only bare C atoms and chains become graphite, so any other fragments can jam the face, and delay that by over 100 K. A functional was run so long at one temperature at most, so growth may start late at others too. At 350 °C in rev-vdW-DF2; 350 °C in optB88-vdW the cycles don't settle, but swing, and their mean is given. Such swings need the model's uniform layer, and may not be real.", "RPBE": 0.0}, {"member": "HCHO", "note": "The precursor's carbon has no sink in the model's main runs, so any that stays shuts the face, and limits the growth by assumption. A lack of deposition by the precursor alone, or a window's upper end, is therefore no sign that it's stable. In the other limit, if its carbon can also become graphite with no barrier, which may be too easy, the precursor alone first goes on depositing at 375 °C in rev-vdW-DF2. Only bare C atoms and chains become graphite, so any other fragments can jam the face, and delay that by over 100 K.", "rev-vdW-DF2": 0.0, "r²SCAN+rVV10": 0.0, "optB88-vdW": 0.0, "RPBE": 0.0}, {"member": "HCOOH", "note": "With shared crowding, 0 K. The precursor's own deposition leaves 0 K of rev-vdW-DF2's window if its carbon can also become graphite with no barrier. At 400 °C, in most or all of the last cycles, rev-vdW-DF2 favours solid C after RuCp2, by 0.91 eV an atom. The model keeps such atoms on top, for another dose to remove, so a real film may be less pure, or that solid. The precursor's carbon has no sink in the model's main runs, so any that stays shuts the face, and limits the growth by assumption. A lack of deposition by the precursor alone, or a window's upper end, is therefore no sign that it's stable. In the other limit, if its carbon can also become graphite with no barrier, which may be too easy, the precursor alone first goes on depositing at 375 °C in rev-vdW-DF2. Only bare C atoms and chains become graphite, so any other fragments can jam the face, and delay that by over 100 K. At 400 °C in rev-vdW-DF2; 375 to 425 °C in optB88-vdW the cycles don't settle, but swing, and their mean is given. Such swings need the model's uniform layer, and may not be real.", "r²SCAN+rVV10": 0.0, "optB88-vdW": 0.0, "RPBE": 0.0}, {"member": "HI and then H2", "note": "The precursor's carbon has no sink in the model's main runs, so any that stays shuts the face, and limits the growth by assumption. A lack of deposition by the precursor alone, or a window's upper end, is therefore no sign that it's stable. In the other limit, if its carbon can also become graphite with no barrier, which may be too easy, the precursor alone first goes on depositing at 375 °C in rev-vdW-DF2. Only bare C atoms and chains become graphite, so any other fragments can jam the face, and delay that by over 100 K. At 350 °C in rev-vdW-DF2; 325 to 350 °C in r²SCAN+rVV10; 350 to 375 °C in optB88-vdW the cycles don't settle, but swing, and their mean is given. Such swings need the model's uniform layer, and may not be real.", "rev-vdW-DF2": 0.0, "r²SCAN+rVV10": 0.0, "optB88-vdW": 0.0, "RPBE": 0.0}, {"member": "N2H4", "note": "The precursor's carbon has no sink in the model's main runs, so any that stays shuts the face, and limits the growth by assumption. A lack of deposition by the precursor alone, or a window's upper end, is therefore no sign that it's stable. In the other limit, if its carbon can also become graphite with no barrier, which may be too easy, the precursor alone first goes on depositing at 375 °C in rev-vdW-DF2. Only bare C atoms and chains become graphite, so any other fragments can jam the face, and delay that by over 100 K. At 375 to 400 and 450 °C in rev-vdW-DF2; 500 °C in r²SCAN+rVV10; 350 to 400 °C in optB88-vdW the cycles don't settle, but swing, and their mean is given. Such swings need the model's uniform layer, and may not be real.", "rev-vdW-DF2": 0.0, "r²SCAN+rVV10": 0.0, "RPBE": 0.0}, {"member": "N2O", "note": "With shared crowding, 0 K. The precursor's own deposition leaves 50 K of rev-vdW-DF2's window if its carbon can also become graphite with no barrier. At 375 °C rev-vdW-DF2 favours solid C after RuCp2, by 0.77 eV an atom; and RuO2 after N2O, by 0.05 eV an atom. The model keeps such atoms on top, for another dose to remove, so a real film may be less pure, or that solid. The precursor's carbon has no sink in the model's main runs, so any that stays shuts the face, and limits the growth by assumption. A lack of deposition by the precursor alone, or a window's upper end, is therefore no sign that it's stable. In the other limit, if its carbon can also become graphite with no barrier, which may be too easy, the precursor alone first goes on depositing at 375 °C in rev-vdW-DF2. Only bare C atoms and chains become graphite, so any other fragments can jam the face, and delay that by over 100 K. At 275 to 325 °C in rev-vdW-DF2; 300 to 350 °C in r²SCAN+rVV10; 300 to 325 °C in optB88-vdW the cycles don't settle, but swing, and their mean is given. Such swings need the model's uniform layer, and may not be real.", "rev-vdW-DF2": 100.0, "r²SCAN+rVV10": 50.0, "RPBE": 0.0}, {"member": "NH3", "note": "The precursor's carbon has no sink in the model's main runs, so any that stays shuts the face, and limits the growth by assumption. A lack of deposition by the precursor alone, or a window's upper end, is therefore no sign that it's stable. In the other limit, if its carbon can also become graphite with no barrier, which may be too easy, the precursor alone first goes on depositing at 375 °C in rev-vdW-DF2. Only bare C atoms and chains become graphite, so any other fragments can jam the face, and delay that by over 100 K. At 400 and 500 °C in rev-vdW-DF2; 550 °C in r²SCAN+rVV10; 400 and 475 °C in optB88-vdW the cycles don't settle, but swing, and their mean is given. Such swings need the model's uniform layer, and may not be real.", "rev-vdW-DF2": 0.0, "r²SCAN+rVV10": 0.0, "optB88-vdW": 0.0, "RPBE": 0.0}, {"member": "NH3 and then H2", "note": "With shared crowding, 0 K. The precursor's own deposition leaves 0 K of rev-vdW-DF2's window if its carbon can also become graphite with no barrier. At 400 °C, in most or all of the last cycles, rev-vdW-DF2 favours solid C after RuCp2, by 0.98 eV an atom; and C after NH3, by 0.42 eV an atom. The model keeps such atoms on top, for another dose to remove, so a real film may be less pure, or that solid. The precursor's carbon has no sink in the model's main runs, so any that stays shuts the face, and limits the growth by assumption. A lack of deposition by the precursor alone, or a window's upper end, is therefore no sign that it's stable. In the other limit, if its carbon can also become graphite with no barrier, which may be too easy, the precursor alone first goes on depositing at 375 °C in rev-vdW-DF2. Only bare C atoms and chains become graphite, so any other fragments can jam the face, and delay that by over 100 K. At 350 to 400 °C in rev-vdW-DF2; 325 to 350 °C in r²SCAN+rVV10; 350 to 425 °C in optB88-vdW the cycles don't settle, but swing, and their mean is given. Such swings need the model's uniform layer, and may not be real.", "r²SCAN+rVV10": 0.0, "optB88-vdW": 0.0, "RPBE": 0.0}, {"member": "O2", "note": "With shared crowding, 0 K. The precursor's own deposition leaves 50 K of rev-vdW-DF2's window if its carbon can also become graphite with no barrier. At 375 °C rev-vdW-DF2 favours solid C after RuCp2, by 0.77 eV an atom; and RuO2 after O2, by 0.61 eV an atom. The model keeps such atoms on top, for another dose to remove, so a real film may be less pure, or that solid. The precursor's carbon has no sink in the model's main runs, so any that stays shuts the face, and limits the growth by assumption. A lack of deposition by the precursor alone, or a window's upper end, is therefore no sign that it's stable. In the other limit, if its carbon can also become graphite with no barrier, which may be too easy, the precursor alone first goes on depositing at 375 °C in rev-vdW-DF2. Only bare C atoms and chains become graphite, so any other fragments can jam the face, and delay that by over 100 K. RuO2 leaves as fast as its vapour pressure in the model allows at 500 °C in RPBE. That rate is an upper bound, and the pressure can be several powers of ten off, so any etching, onset or end of growth there is unsure. At 225 °C in optB88-vdW the cycles don't settle, but swing, and their mean is given. Such swings need the model's uniform layer, and may not be real. Up to 400 °C the film is etched as RuO4 in only some functionals (350 to 400 °C in RPBE), so that may be their error.", "rev-vdW-DF2": 100.0, "optB88-vdW": 50.0, "RPBE": 0.0}, {"member": "O2 and then CH3OH", "note": "With shared crowding, 0 K. The precursor's own deposition leaves 150 K of rev-vdW-DF2's window if its carbon can also become graphite with no barrier. At 325 °C rev-vdW-DF2 favours solid C after RuCp2, by 0.85 eV an atom; and RuO2 after O2, by 0.66 eV an atom; and C after CH3OH, by 0.33 eV an atom. The model keeps such atoms on top, for another dose to remove, so a real film may be less pure, or that solid. The precursor's carbon has no sink in the model's main runs, so any that stays shuts the face, and limits the growth by assumption. A lack of deposition by the precursor alone, or a window's upper end, is therefore no sign that it's stable. In the other limit, if its carbon can also become graphite with no barrier, which may be too easy, the precursor alone first goes on depositing at 375 °C in rev-vdW-DF2. Only bare C atoms and chains become graphite, so any other fragments can jam the face, and delay that by over 100 K. RuO2 leaves as fast as its vapour pressure in the model allows at 500 °C in RPBE. That rate is an upper bound, and the pressure can be several powers of ten off, so any etching, onset or end of growth there is unsure. At 225 °C in optB88-vdW the cycles don't settle, but swing, and their mean is given. Such swings need the model's uniform layer, and may not be real. Up to 400 °C the film is etched as RuO4 in only some functionals (325 to 400 °C in RPBE), so that may be their error.", "RPBE": 0.0}, {"member": "O2 and then H2", "note": "With shared crowding, 0 K. The precursor's own deposition leaves 150 K of rev-vdW-DF2's window if its carbon can also become graphite with no barrier. At 325 °C rev-vdW-DF2 favours solid C after RuCp2, by 0.77 eV an atom; and RuO2 after O2, by 0.66 eV an atom. The model keeps such atoms on top, for another dose to remove, so a real film may be less pure, or that solid. The precursor's carbon has no sink in the model's main runs, so any that stays shuts the face, and limits the growth by assumption. A lack of deposition by the precursor alone, or a window's upper end, is therefore no sign that it's stable. In the other limit, if its carbon can also become graphite with no barrier, which may be too easy, the precursor alone first goes on depositing at 375 °C in rev-vdW-DF2. Only bare C atoms and chains become graphite, so any other fragments can jam the face, and delay that by over 100 K. RuO2 leaves as fast as its vapour pressure in the model allows at 500 °C in RPBE. That rate is an upper bound, and the pressure can be several powers of ten off, so any etching, onset or end of growth there is unsure. Up to 400 °C the film is etched as RuO4 in only some functionals (350 to 400 °C in RPBE), so that may be their error.", "RPBE": 0.0}, {"member": "O2 and then NH3", "note": "With shared crowding, 0 K. The precursor's own deposition leaves 75 K of rev-vdW-DF2's window if its carbon can also become graphite with no barrier. At 350 °C rev-vdW-DF2 favours solid C after RuCp2, by 0.75 eV an atom; and RuO2 after O2, by 0.64 eV an atom; and RuO2 after NH3, by 0.34 eV an atom. The model keeps such atoms on top, for another dose to remove, so a real film may be less pure, or that solid. The precursor's carbon has no sink in the model's main runs, so any that stays shuts the face, and limits the growth by assumption. A lack of deposition by the precursor alone, or a window's upper end, is therefore no sign that it's stable. In the other limit, if its carbon can also become graphite with no barrier, which may be too easy, the precursor alone first goes on depositing at 375 °C in rev-vdW-DF2. Only bare C atoms and chains become graphite, so any other fragments can jam the face, and delay that by over 100 K. RuO2 leaves as fast as its vapour pressure in the model allows at 500 °C in RPBE. That rate is an upper bound, and the pressure can be several powers of ten off, so any etching, onset or end of growth there is unsure. Such swings need the model's uniform layer, and may not be real. Up to 400 °C the film is etched as RuO4 in only some functionals (350 to 400 °C in RPBE), so that may be their error.", "optB88-vdW": 50.0, "RPBE": 0.0}, {"member": "O3", "note": "With shared crowding, 0 K. The precursor's own deposition leaves 50 K of rev-vdW-DF2's window if its carbon can also become graphite with no barrier. At 375 °C rev-vdW-DF2 favours solid C after RuCp2, by 0.77 eV an atom; and RuO2 after O3, by 0.75 eV an atom. The model keeps such atoms on top, for another dose to remove, so a real film may be less pure, or that solid. The precursor's carbon has no sink in the model's main runs, so any that stays shuts the face, and limits the growth by assumption. A lack of deposition by the precursor alone, or a window's upper end, is therefore no sign that it's stable. In the other limit, if its carbon can also become graphite with no barrier, which may be too easy, the precursor alone first goes on depositing at 375 °C in rev-vdW-DF2. Only bare C atoms and chains become graphite, so any other fragments can jam the face, and delay that by over 100 K. At 225 °C in optB88-vdW the cycles don't settle, but swing, and their mean is given. Such swings need the model's uniform layer, and may not be real. Up to 400 °C the film is etched as RuO4 in only some functionals (350 to 400 °C in RPBE), so that may be their error.", "rev-vdW-DF2": 100.0, "optB88-vdW": 50.0, "RPBE": 0.0}, {"member": "O3 and then H2", "note": "With shared crowding, 0 K. The precursor's own deposition leaves 150 K of rev-vdW-DF2's window if its carbon can also become graphite with no barrier. At 325 °C rev-vdW-DF2 favours solid C after RuCp2, by 0.77 eV an atom; and RuO2 after O3, by 0.78 eV an atom. The model keeps such atoms on top, for another dose to remove, so a real film may be less pure, or that solid. The precursor's carbon has no sink in the model's main runs, so any that stays shuts the face, and limits the growth by assumption. A lack of deposition by the precursor alone, or a window's upper end, is therefore no sign that it's stable. In the other limit, if its carbon can also become graphite with no barrier, which may be too easy, the precursor alone first goes on depositing at 375 °C in rev-vdW-DF2. Only bare C atoms and chains become graphite, so any other fragments can jam the face, and delay that by over 100 K. Up to 400 °C the film is etched as RuO4 in only some functionals (350 to 400 °C in RPBE), so that may be their error.", "RPBE": 0.0}, {"member": "chd", "note": "The precursor's carbon has no sink in the model's main runs, so any that stays shuts the face, and limits the growth by assumption. A lack of deposition by the precursor alone, or a window's upper end, is therefore no sign that it's stable. In the other limit, if its carbon can also become graphite with no barrier, which may be too easy, the precursor alone first goes on depositing at 375 °C in rev-vdW-DF2. Only bare C atoms and chains become graphite, so any other fragments can jam the face, and delay that by over 100 K.", "rev-vdW-DF2": 0.0, "r²SCAN+rVV10": 0.0, "optB88-vdW": 0.0, "RPBE": 0.0}]}]}